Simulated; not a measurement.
{"material": "Fm-3m BaF₂(111) on P2₁/m Bi₂In₄S₉(001)", "family": "junctions of semiconductors and insulators", "design": {"substrate": "Bi2In4S9", "film": "BaF2", "fit": 1}, "method": "One abrupt interface between two stoichiometric slabs in vacuum, at 0 K, with the film strained to the substrate. Indices are on the axes of each space group's standard setting. Each crystal was relaxed beforehand in r²SCAN+rVV10 in VASP. The learned potential PET-MAD ranked its faces and endings, and with D3 chose the arrangement, and but for magnetic metals and some other magnets set the film's thinning and inner displacements and each slab's far face, which DFT holds as they are. r²SCAN+rVV10 in our DFT code (PAW, 480 eV, dipole correction) relaxed up to 6 Å on each side of the interface, and the same atoms of each slab alone, for up to three pairs of endings. The values are those of the pair with the highest work of separation less the cost of its two cuts, which is the potential's less what the bare slabs gain in DFT. Band edges are those of the unstrained bulk crystals in HSE06, plus any spin–orbit shift from r²SCAN in VASP, lined up by the atoms' potentials in each slab's middle, and followed to the interface along any field there.", "check_against_measurements": {"summary": "The valence offsets were compared with published measurements on 103 pairs, whatever face was measured, and the conduction offsets on 40, many of them derived from measured gaps. They were 0.91 and 0.93 eV off (root mean square). Half of the valence offsets were within 0.38 eV, but 19 missed by over 1 eV, and the worst by 3.9 eV. Sorted afterwards, those with a face that is said to be made neutral by a partly filled plane, or with a warning of a field, did no better than predicting no change, and those with a gap of over 6 eV were about 1.2 eV off. The work and the dipole are unchecked. About a fifth of the library was added after this comparison: most of its magnets, ordered alloys and semimetals, every crystal of over 24 atoms, and those with Pr, Nd or a noble gas.", "properties": {"valence offset": {"bar": "missed, with a mean error in a change of 0.92 eV, against a bar of 0.35 and 1.76 for predicting no change", "least_change_taken_as_resolved": "0.95 eV"}, "conduction offset": {"bar": "missed, with a mean error in a change of 0.70 eV, against a bar of 0.35 and 1.42 for predicting no change", "least_change_taken_as_resolved": "0.95 eV"}}}, "warnings": ["Only those faces of Bi₂In₄S₉ that have small cells were tried, so it may have one of lower energy.", "Nothing tests how far the two crystals would react in time, or whether this interface could be grown. Other faces, endings or oxygen contents can give very different values."], "caution": "Some of these results are doubtful; see the notes after them.", "substrate": {"formula": "Bi2In4S9", "space_group": "P2_1/m", "lattice_lengths_A": [11.127, 3.925, 16.244], "face": "(001)", "cells_in_the_ending": 1, "outer_planes_before_relaxing": "S, BiS at 0.4 Å, In at 0.8 Å, S at 1.8 Å", "on_the_relaxed_bare_face": "each element's outermost atom lies at a depth of 0.0 Å for S, 0.9 Å for In and 1.4 Å for Bi", "hse06_gap_eV": 2.3, "r2scan_rvv10_gap_without_spin_orbit_coupling_eV": 2.06, "spin_orbit_coupling_included": true, "bare_ionisation_energy_eV": 6.45, "bare_electron_affinity_eV": 4.15}, "film": {"formula": "BaF2", "space_group": "Fm-3m", "lattice_lengths_A": [6.155, 6.155, 6.155], "face": "(111)", "cells_in_the_ending": 1, "outer_planes_before_relaxing": "F, Ba at 0.9 Å, F at 1.8 Å", "on_the_relaxed_bare_face": "each element's outermost atom lies at a depth of 0.0 Å for F and 0.7 Å for Ba", "note": "The lattice lengths are the unstrained crystal's, and the bare levels the strained film's.", "hse06_gap_eV": 8.84, "r2scan_rvv10_gap_without_spin_orbit_coupling_eV": 7.31, "spin_orbit_coupling_included": true, "bare_ionisation_energy_eV": 8.73, "bare_electron_affinity_eV": -0.1}, "fit": "5 cells of BaF₂(111) on 2 of Bi₂In₄S₉(001), with [1-21] along [010], in 87.3 Å² and 210 atoms; the film is strained by +4.1% and +2.3% in the plane and −2.6% along its normal", "values": {"valence_offset_eV": -3.52, "conduction_offset_eV": 3.01, "work_of_separation_J_per_m2": 0.51, "shortest_distance_across_A": 2.14, "interface_dipole_eV": -1.24, "alignment": "straddling (type I), with the lower conduction edge in Bi₂In₄S₉ and the higher valence edge in Bi₂In₄S₉"}, "standard_errors": {}, "definitions": {"valence_offset_eV": "The film's valence edge less the substrate's.", "conduction_offset_eV": "The film's conduction edge less the substrate's.", "work_of_separation_J_per_m2": "The energy to part the interface into two relaxed slabs, with the film still strained.", "shortest_distance_across_A": "The shortest distance between an atom of the substrate and one of the film.", "interface_dipole_eV": "How far joining raises the film's levels against the substrate's, from where a common vacuum level puts them."}, "search": ["the learned potential PET-MAD, with D3's dispersion, relaxed 30 placings of 3 pairs of endings, and has a work of separation of 0.52 J/m² for this one", "Bi₂In₄S₉ ends, before relaxing and in one cell of its face, in S, BiS at 0.4 Å, In at 0.8 Å, S at 1.8 Å", "BaF₂ ends, before relaxing and in one cell of its face, in F, Ba at 0.9 Å, F at 1.8 Å"], "other_endings": ["in the same DFT with Bi₂In₄S₉ ending in Bi, InS₂ at 0.3 Å, S at 0.7 Å, S at 2.6 Å, which ranks 0.04 J/m² behind: valence offset −3.48 eV, conduction offset +3.05 eV, dipole −1.04 eV and work of separation 0.50 J/m², with a bare ionisation energy of 6.29 eV for Bi₂In₄S₉ and F–In nearest across (its joined cell's furthest atom, of F, moved 0.92 Å)", "in the same DFT with Bi₂In₄S₉ ending in Bi, S at 0.3 Å, S at 2.6 Å, InS at 3.0 Å (the cut goes through a plane of InS₂, and leaves it partly filled, with S), which ranks 0.40 J/m² behind: valence offset −4.31 eV, conduction offset +2.22 eV, dipole −0.31 eV and work of separation 0.19 J/m², with a bare ionisation energy of 4.73 eV for Bi₂In₄S₉ and F–Bi nearest across (its joined cell's furthest atom, of Bi, moved 1.23 Å; less sure, for states deep in a bare slab's gap, a rearranged joined cell and a rearranged bare slab)"], "bonding": "shortest distance across 2.14 Å (F–In, the film's atom first); contacts within 1.17 times their covalent radii and 0.7 Å of both atoms' shortest: F–In 2.3 per nm² at 2.14–2.18 Å, Ba–S 4.6 per nm² at 3.10–3.65 Å", "structure": {"cell_A": [[-7.85, 0.0, 0.0], [-3.925, -11.127, 0.0], [0.0, 0.0, 64.8]], "symbols": "S S Bi In S In S S S In Bi S S In S S In S S Bi In S S S In S In Bi S S S S Bi In S In S S S In Bi S S In S S In S S Bi In S S S In S In Bi S S S S Bi In S In S S S In Bi S S In S S In S S Bi In S S S In S In Bi S S S S Bi In S In S S S In Bi S S In S S In S S Bi In S S S In S In Bi S S F Ba F F Ba F F Ba F F Ba F F Ba F F Ba F F Ba F F Ba F F Ba F F Ba F F Ba F F Ba F F Ba F F Ba F F Ba F F Ba F F Ba F F Ba F F Ba F F Ba F F Ba F F Ba F F Ba F F Ba F F Ba F F Ba F F Ba F F Ba F F Ba F F Ba F", "substrate_atoms": 120, "positions_from_the_learned_potential_A": [[-4.92, -8.91, 6.55], [-6.86, -2.37, 7.06], [-10.79, -11.06, 7.96], [-6.88, -7.5, 7.43], [-4.91, -5.71, 7.84], [-4.9, -3.15, 8.66], [-4.9, -0.63, 9.62], [-6.87, -8.13, 9.9], [-6.87, -3.92, 10.21], [-4.91, -6.58, 10.29], [-6.87, -0.17, 12.33], [-4.91, -5.92, 12.67], [-4.91, -9.45, 12.68], [-6.87, -4.27, 12.71], [-4.91, -2.27, 13.06], [-6.87, -0.16, 14.92], [-4.91, -9.29, 15.27], [-6.87, -4.11, 15.3], [-6.87, -7.64, 15.32], [-4.91, -2.26, 15.65], [-6.87, -6.36, 17.4], [-4.91, -10.41, 17.52], [-4.91, -5.07, 18.19], [-6.87, -1.9, 19.04], [-6.87, -10.39, 19.13], [-6.87, -7.84, 19.51], [-4.91, -6.37, 20.54], [-4.91, -2.21, 20.84], [-4.91, -10.69, 21.02], [-6.87, -4.8, 21.36], [-4.91, -7.54, 22.82], [-6.87, -1.65, 23.16], [-6.87, -10.13, 23.34], [-6.87, -5.97, 23.64], [-4.91, -4.5, 24.67], [-4.91, -1.95, 25.05], [-4.91, -10.44, 25.14], [-6.87, -7.27, 25.99], [-6.87, -1.94, 26.66], [-4.91, -5.98, 26.78], [-6.87, -10.08, 28.53], [-4.91, -4.71, 28.86], [-4.91, -8.24, 28.88], [-6.87, -3.06, 28.91], [-4.91, -1.06, 29.26], [-6.87, -10.07, 31.12], [-4.91, -8.07, 31.47], [-6.87, -2.89, 31.5], [-6.87, -6.42, 31.51], [-4.91, -1.05, 31.84], [-6.83, -5.71, 33.86], [-4.92, -8.55, 33.94], [-4.92, -4.17, 34.31], [-6.7, -0.6, 34.62], [-6.87, -9.26, 35.44], [-6.8, -6.67, 36.27], [-4.89, -4.91, 36.85], [-4.86, -1.17, 36.6], [-4.94, -10.14, 37.11], [-6.87, -3.35, 37.48], [-8.84, -8.91, 6.55], [-2.94, -2.37, 7.06], [-6.86, -11.06, 7.96], [-2.95, -7.5, 7.43], [-8.84, -5.71, 7.84], [-8.83, -3.15, 8.66], [-0.98, -0.63, 9.62], [-2.95, -8.13, 9.9], [-2.94, -3.92, 10.21], [-8.83, -6.58, 10.29], [-2.94, -0.17, 12.33], [-8.83, -5.92, 12.67], [-8.83, -9.45, 12.68], [-2.94, -4.27, 12.71], [-0.98, -2.27, 13.06], [-2.94, -0.16, 14.92], [-8.83, -9.29, 15.27], [-2.94, -4.11, 15.3], [-2.94, -7.64, 15.32], [-0.98, -2.26, 15.65], [-2.94, -6.36, 17.4], [-8.83, -10.41, 17.52], [-8.83, -5.07, 18.19], [-2.94, -1.9, 19.04], [-10.79, -10.39, 19.13], [-2.94, -7.84, 19.51], [-8.83, -6.37, 20.54], [-0.98, -2.21, 20.84], [-8.83, -10.69, 21.02], [-2.94, -4.8, 21.36], [-8.83, -7.54, 22.82], [-2.94, -1.65, 23.16], [-10.79, -10.13, 23.34], [-2.94, -5.97, 23.64], [-8.83, -4.5, 24.67], [-0.98, -1.95, 25.05], [-8.83, -10.44, 25.14], [-2.94, -7.27, 25.99], [-2.94, -1.94, 26.66], [-8.83, -5.98, 26.78], [-10.79, -10.08, 28.53], [-8.83, -4.71, 28.86], [-8.83, -8.24, 28.88], [-2.94, -3.06, 28.91], [-0.98, -1.06, 29.26], [-10.79, -10.07, 31.12], [-8.83, -8.07, 31.47], [-2.94, -2.89, 31.5], [-2.94, -6.42, 31.51], [-0.98, -1.05, 31.84], [-2.96, -5.62, 33.84], [-8.82, -8.42, 33.95], [-8.79, -4.23, 34.34], [-3.06, -0.62, 34.6], [-10.8, -9.24, 35.42], [-3.01, -6.67, 36.22], [-8.83, -5.13, 36.83], [-0.96, -1.46, 36.03], [-8.85, -9.72, 37.14], [-2.84, -3.37, 37.3], [-7.14, -5.05, 58.25], [-8.46, -7.28, 57.53], [-1.92, -5.05, 56.69], [-8.45, -7.28, 54.92], [-1.92, -5.05, 54.08], [-7.15, -5.05, 53.24], [-1.91, -5.05, 51.43], [-7.15, -5.05, 50.6], [-8.46, -7.28, 49.77], [-7.14, -5.05, 47.97], [-8.46, -7.28, 47.14], [-1.92, -5.05, 46.31], [-8.45, -7.28, 44.5], [-1.94, -5.07, 43.72], [-7.16, -5.06, 42.9], [-2.07, -5.18, 41.11], [-7.21, -4.94, 40.33], [-8.91, -6.15, 38.71], [-3.22, -7.28, 58.25], [-4.53, -9.5, 57.53], [-5.84, -7.28, 56.69], [-4.52, -9.5, 54.92], [-5.85, -7.28, 54.08], [-3.23, -7.28, 53.24], [-5.83, -7.28, 51.43], [-3.22, -7.28, 50.6], [-4.54, -9.5, 49.77], [-3.22, -7.28, 47.97], [-4.53, -9.5, 47.14], [-5.85, -7.28, 46.31], [-4.53, -9.5, 44.5], [-5.84, -7.3, 43.65], [-3.27, -7.32, 42.74], [-6.03, -7.23, 40.93], [-3.25, -7.32, 40.12], [-4.46, -9.54, 40.26], [-7.14, -0.6, 58.25], [-8.46, -2.83, 57.53], [-1.92, -0.6, 56.69], [-8.45, -2.82, 54.92], [-1.92, -0.6, 54.08], [-7.15, -0.6, 53.24], [-1.91, -0.6, 51.43], [-7.15, -0.6, 50.6], [-8.46, -2.83, 49.77], [-7.14, -0.6, 47.97], [-8.46, -2.83, 47.14], [-1.92, -0.6, 46.31], [-8.45, -2.83, 44.5], [-1.91, -0.59, 43.67], [-7.12, -0.57, 42.76], [-2.19, -0.6, 41.04], [-7.11, -0.63, 40.19], [-8.51, -2.75, 40.25], [-7.14, -9.5, 58.25], [-4.53, -0.6, 57.53], [-9.77, -9.5, 56.69], [-4.52, -0.6, 54.92], [-9.77, -9.5, 54.08], [-7.15, -9.5, 53.24], [-9.76, -9.5, 51.43], [-7.15, -9.5, 50.6], [-4.54, -0.6, 49.77], [-7.14, -9.5, 47.97], [-4.53, -0.6, 47.14], [-9.77, -9.5, 46.31], [-4.53, -0.6, 44.5], [-9.75, -9.49, 43.63], [-7.15, -9.49, 42.77], [-9.52, -9.41, 40.88], [-7.03, -9.58, 40.12], [-4.63, -0.95, 39.04], [-3.22, -2.82, 58.25], [-4.53, -5.05, 57.53], [-5.84, -2.83, 56.69], [-4.52, -5.05, 54.92], [-5.85, -2.83, 54.08], [-3.23, -2.83, 53.24], [-5.83, -2.83, 51.43], [-3.22, -2.83, 50.6], [-4.54, -5.05, 49.77], [-3.22, -2.83, 47.97], [-4.53, -5.05, 47.14], [-5.85, -2.83, 46.31], [-4.53, -5.05, 44.5], [-5.85, -2.82, 43.73], [-3.23, -2.84, 42.96], [-5.74, -2.87, 41.1], [-3.23, -2.89, 40.36], [-4.75, -5.38, 38.97]], "relaxed_positions_A": [[-4.92, -8.91, 6.55], [-6.86, -2.37, 7.06], [-10.79, -11.06, 7.96], [-6.88, -7.5, 7.43], [-4.91, -5.71, 7.84], [-4.9, -3.15, 8.66], [-4.9, -0.63, 9.62], [-6.87, -8.13, 9.9], [-6.87, -3.92, 10.21], [-4.91, -6.58, 10.29], [-6.87, -0.17, 12.33], [-4.91, -5.92, 12.67], [-4.91, -9.45, 12.68], [-6.87, -4.27, 12.71], [-4.91, -2.27, 13.06], [-6.87, -0.16, 14.92], [-4.91, -9.29, 15.27], [-6.87, -4.11, 15.3], [-6.87, -7.64, 15.32], [-4.91, -2.26, 15.65], [-6.87, -6.36, 17.4], [-4.91, -10.41, 17.52], [-4.91, -5.07, 18.19], [-6.87, -1.9, 19.04], [-6.87, -10.39, 19.13], [-6.87, -7.84, 19.51], [-4.91, -6.37, 20.54], [-4.91, -2.21, 20.84], [-4.91, -10.69, 21.02], [-6.87, -4.8, 21.36], [-4.91, -7.54, 22.82], [-6.87, -1.65, 23.16], [-6.87, -10.13, 23.34], [-6.87, -5.97, 23.64], [-4.91, -4.5, 24.67], [-4.91, -1.95, 25.05], [-4.91, -10.44, 25.14], [-6.87, -7.27, 25.99], [-6.87, -1.94, 26.66], [-4.91, -5.98, 26.78], [-6.87, -10.08, 28.53], [-4.91, -4.71, 28.86], [-4.91, -8.24, 28.88], [-6.87, -3.06, 28.91], [-4.91, -1.06, 29.26], [-6.87, -10.07, 31.12], [-4.91, -8.07, 31.47], [-6.87, -2.89, 31.5], [-6.87, -6.42, 31.51], [-4.91, -1.05, 31.84], [-6.83, -5.69, 33.86], [-4.92, -8.49, 33.96], [-4.92, -4.13, 34.33], [-6.72, -0.56, 34.6], [-6.87, -9.22, 35.45], [-6.8, -6.64, 36.29], [-4.91, -4.87, 36.86], [-4.86, -1.16, 36.54], [-4.92, -10.13, 37.14], [-6.9, -3.3, 37.51], [-8.84, -8.91, 6.55], [-2.94, -2.37, 7.06], [-6.86, -11.06, 7.96], [-2.95, -7.5, 7.43], [-8.84, -5.71, 7.84], [-8.83, -3.15, 8.66], [-0.98, -0.63, 9.62], [-2.95, -8.13, 9.9], [-2.94, -3.92, 10.21], [-8.83, -6.58, 10.29], [-2.94, -0.17, 12.33], [-8.83, -5.92, 12.67], [-8.83, -9.45, 12.68], [-2.94, -4.27, 12.71], [-0.98, -2.27, 13.06], [-2.94, -0.16, 14.92], [-8.83, -9.29, 15.27], [-2.94, -4.11, 15.3], [-2.94, -7.64, 15.32], [-0.98, -2.26, 15.65], [-2.94, -6.36, 17.4], [-8.83, -10.41, 17.52], [-8.83, -5.07, 18.19], [-2.94, -1.9, 19.04], [-10.79, -10.39, 19.13], [-2.94, -7.84, 19.51], [-8.83, -6.37, 20.54], [-0.98, -2.21, 20.84], [-8.83, -10.69, 21.02], [-2.94, -4.8, 21.36], [-8.83, -7.54, 22.82], [-2.94, -1.65, 23.16], [-10.79, -10.13, 23.34], [-2.94, -5.97, 23.64], [-8.83, -4.5, 24.67], [-0.98, -1.95, 25.05], [-8.83, -10.44, 25.14], [-2.94, -7.27, 25.99], [-2.94, -1.94, 26.66], [-8.83, -5.98, 26.78], [-10.79, -10.08, 28.53], [-8.83, -4.71, 28.86], [-8.83, -8.24, 28.88], [-2.94, -3.06, 28.91], [-0.98, -1.06, 29.26], [-10.79, -10.07, 31.12], [-8.83, -8.07, 31.47], [-2.94, -2.89, 31.5], [-2.94, -6.42, 31.51], [-0.98, -1.05, 31.84], [-2.97, -5.61, 33.84], [-8.82, -8.37, 33.96], [-8.8, -4.2, 34.34], [-3.06, -0.58, 34.59], [-10.8, -9.21, 35.43], [-3.02, -6.64, 36.23], [-8.84, -5.1, 36.82], [-0.96, -1.44, 36.02], [-8.86, -9.72, 37.16], [-2.84, -3.32, 37.29], [-7.16, -5.07, 58.2], [-8.47, -7.3, 57.48], [-1.93, -5.07, 56.64], [-8.46, -7.3, 54.87], [-1.93, -5.07, 54.03], [-7.17, -5.07, 53.18], [-1.92, -5.08, 51.38], [-7.16, -5.07, 50.55], [-8.48, -7.3, 49.72], [-7.16, -5.08, 47.91], [-8.47, -7.3, 47.09], [-1.93, -5.07, 46.26], [-8.46, -7.3, 44.45], [-1.94, -5.08, 43.66], [-7.17, -5.09, 42.88], [-2.1, -5.22, 41.09], [-7.23, -4.94, 40.3], [-8.92, -6.12, 38.7], [-3.23, -7.3, 58.2], [-4.55, -9.53, 57.48], [-5.86, -7.3, 56.64], [-4.54, -9.52, 54.87], [-5.86, -7.3, 54.03], [-3.24, -7.3, 53.18], [-5.85, -7.3, 51.38], [-3.24, -7.3, 50.55], [-4.55, -9.52, 49.72], [-3.23, -7.3, 47.91], [-4.54, -9.53, 47.09], [-5.86, -7.3, 46.26], [-4.54, -9.53, 44.45], [-5.85, -7.33, 43.59], [-3.28, -7.33, 42.71], [-6.03, -7.23, 40.89], [-3.28, -7.34, 40.08], [-4.46, -9.57, 40.4], [-7.16, -0.62, 58.2], [-8.47, -2.85, 57.48], [-1.93, -0.62, 56.64], [-8.46, -2.85, 54.87], [-1.93, -0.62, 54.03], [-7.17, -0.62, 53.18], [-1.92, -0.62, 51.38], [-7.16, -0.62, 50.55], [-8.48, -2.85, 49.72], [-7.16, -0.62, 47.91], [-8.47, -2.85, 47.09], [-1.93, -0.62, 46.26], [-8.46, -2.85, 44.45], [-1.92, -0.61, 43.6], [-7.12, -0.59, 42.74], [-2.26, -0.62, 41.01], [-7.1, -0.66, 40.16], [-8.51, -2.75, 40.45], [-7.16, -9.52, 58.2], [-4.55, -0.63, 57.48], [-9.78, -9.53, 56.64], [-4.54, -0.62, 54.87], [-9.78, -9.53, 54.03], [-7.17, -9.52, 53.18], [-9.77, -9.53, 51.38], [-7.16, -9.53, 50.55], [-4.55, -0.62, 49.72], [-7.16, -9.53, 47.91], [-4.54, -0.62, 47.09], [-9.78, -9.52, 46.26], [-4.54, -0.62, 44.45], [-9.77, -9.51, 43.56], [-7.16, -9.51, 42.75], [-9.51, -9.39, 40.86], [-7.03, -9.59, 40.08], [-4.63, -0.95, 39.06], [-3.23, -2.85, 58.2], [-4.55, -5.08, 57.48], [-5.86, -2.85, 56.64], [-4.54, -5.07, 54.87], [-5.86, -2.85, 54.03], [-3.24, -2.85, 53.18], [-5.85, -2.85, 51.38], [-3.24, -2.85, 50.55], [-4.55, -5.07, 49.72], [-3.23, -2.85, 47.91], [-4.54, -5.07, 47.09], [-5.86, -2.85, 46.26], [-4.54, -5.08, 44.45], [-5.87, -2.84, 43.67], [-3.25, -2.86, 42.94], [-5.73, -2.88, 41.08], [-3.24, -2.9, 40.34], [-4.76, -5.34, 38.99]], "largest_force_eV_per_A": 0.078}, "notes_on_the_results": {"known_limit": "Our DFT code often warns that a k-mesh, which is shifted off Γ, lacks the crystal's symmetry. For 107 bulk crystals with that warning, the HSE06 gaps were within 0.1 eV of VASP's. Its effect on the slabs is untested. Bi₂In₄S₉'s gap here, which adds spin–orbit shifts from r²SCAN in VASP to HSE06's edges at a set of k-points, is probably wider than HSE06's own. ", "warnings": ["The joined cell has rearranged, moving an atom of F in BaF₂ by 1.4 Å, and another search could end elsewhere."]}, "run_times": ["structure search with the learned potential PET-MAD and D3 (210 atoms): 473 s on 16 vCPUs (AMD EPYC).", "r²SCAN+rVV10 potentials and edges of a bulk crystal in our DFT code, 2 runs (3 to 30 atoms): 10 to 28 s each on 16 vCPUs (AMD EPYC).", "HSE06 band edges of a bulk crystal in our DFT code (30 atoms): 12 s on 60 vCPUs (AMD EPYC).", "HSE06 band edges of a bulk crystal in our DFT code (3 atoms): 6 s on 16 vCPUs (AMD EPYC).", "r²SCAN+rVV10 relaxation of a slab in our DFT code, 7 runs (90 to 210 atoms): 51 to 1,623 s each on 16 vCPUs (Intel Xeon).", "r²SCAN+rVV10 single point of a slab in our DFT code, 6 runs (90 to 210 atoms): 86 to 608 s each on 16 vCPUs (Intel Xeon).", "r²SCAN+rVV10 single point of a slab in our DFT code (210 atoms): 172 s on 60 vCPUs (AMD EPYC)."]}